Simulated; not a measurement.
{"formula": "AgTi4(PO4)6", "space_group": "P-1", "property": "orbital make-up of the electronic states", "method": {"name": "r²SCAN, with Löwdin's projections of the states", "program": "our DFT code", "known_error": "In our tests on 61 crystals, our DFT code and VASP agreed within 0.05 eV on a centre and 1 point on a share nine times in ten, but another choice of orbitals often changes a share by 10 to 60% of itself, and typically moves a centre by 0.1 eV, or by 0.3 for an early metal's d and 0.7 for a metal's p."}, "notes": ["Our DFT code projects the states on free atoms' orbitals, made orthogonal by Löwdin's method, and our own script averages over energy, so counts and shares are approximate.", "A shell's centre is the mean energy of the middle 80% of its filled states, over all its element's atoms, and its marks are the means around their 10% and 90% points. Its count includes its share of the bonds, so a formally empty shell has one too.", "What a shell has below the lowest energy that is counted, as in the 2s bands of N, O and F, is left out, so its count can be short.", "Energies are from the valence-band top, and states are counted down to −12 eV. A shell may have gaps between its marks, so its centre is a mean and needn't be a level. Weight in a distant band can pull a mark far out, and the centre too.", "The shares of the highest filled and the lowest empty state are means over any states that are degenerate with them. Those within 0.3 eV can differ, since a flatter band nearby can outweigh that state.", "The rest of the states lies in shells that aren't named, such as most elements' outer s, or in no orbital, as between the atoms. Most metals' empty p shells aren't projected on, so their neighbours' counts and shares take in part of that weight.", "The remaining notes are on the crystal's structure and ground state.", "r²SCAN can choose the wrong magnetic order, or give one to a crystal that really has none."], "caution": "The crystal's structure or ground state is in some doubt; see the notes after the results.", "values": {"filled_shells": {"Ag 4d": {"electrons_per_atom": 9.5, "centre_eV": -2.43, "lower_mark_eV": -4.2, "upper_mark_eV": -0.9}, "Ti 3d": {"electrons_per_atom": 1.9, "centre_eV": -4.01, "lower_mark_eV": -7.2, "upper_mark_eV": -1.3}, "P 3p": {"electrons_per_atom": 1.0, "centre_eV": -5.25, "lower_mark_eV": -6.4, "upper_mark_eV": -2.4}, "O 2p": {"electrons_per_atom": 5.0, "centre_eV": -3.0, "lower_mark_eV": -6.6, "upper_mark_eV": -0.6}}, "shares_within_0.3_eV_of_the_valence_band_top_percent": {"O 2p": 94, "Ag 4d": 4, "Ti 3d": 1, "the rest": 1}, "shares_within_0.3_eV_of_the_conduction_band_bottom_percent": {"O 2p": 51, "Ag 4d": 43, "Ti 3d": 2, "P 3p": 1, "the rest": 4}, "shares_of_the_highest_filled_state_percent": {"O 2p": 88, "Ag 4d": 10, "Ti 3d": 1, "the rest": 1}, "shares_of_the_lowest_empty_state_percent": {"Ag 4d": 47, "O 2p": 44, "Ti 3d": 3, "P 3p": 1, "the rest": 5}, "other_spins_edge_below_the_valence_band_top_eV": 0.07, "other_spins_edge_above_the_conduction_band_bottom_eV": 2.87, "top_and_bottom_have_opposite_spins": false}, "structure": {"cell": {"a": 8.446, "b": 8.483, "c": 8.655, "alpha": 89.54, "beta": 61.2, "gamma": 60.25}, "sites": [["Ag", "1a", 0, 0, 0], ["Ti", "2i", 0.2789, 0.3641, 0.0812], ["Ti", "2i", 0.2954, 0.8526, 0.5582], ["P", "2i", 0.2189, 0.5341, 0.7525], ["P", "2i", 0.2191, 0.7535, 0.2336], ["P", "2i", 0.4932, 0.969, 0.7554], ["O", "2i", 0.0108, 0.914, 0.2444], ["O", "2i", 0.0247, 0.5317, 0.7894], ["O", "2i", 0.1827, 0.7237, 0.721], ["O", "2i", 0.2074, 0.8168, 0.4069], ["O", "2i", 0.2242, 0.5715, 0.2345], ["O", "2i", 0.2499, 0.5148, 0.9122], ["O", "2i", 0.3359, 0.1962, 0.2228], ["O", "2i", 0.3428, 0.9156, 0.7528], ["O", "2i", 0.3469, 0.1541, 0.9102], ["O", "2i", 0.3792, 0.0079, 0.4326], ["O", "2i", 0.4108, 0.7325, 0.0594], ["O", "2i", 0.4244, 0.3687, 0.576]], "relaxed_in": "r²SCAN", "starting_structure": "a guess, made by putting other elements into another crystal's structure, and relaxing or resizing it with learned potentials"}, "ground_state": {"method": "r²SCAN", "program": "our DFT code", "energy_above_hull_meV_per_atom": 12, "magnetic_order": "ferromagnetic", "kind_of_order_is_decided_in_this_method": false}, "notes_on_the_results": {"notes": ["The remaining notes are on the crystal's structure and ground state.", "The crystal's relaxation began in space group R-3 with 35 atoms in the primitive cell, and didn't keep that symmetry.", "Without a U, the gap in r²SCAN of a compound with moments on an open d shell can be several times too narrow."]}, "run_times": {"this_property": ["Our DFT code, r²SCAN single point with density of states (35 atoms, 80 k-points, 576-point k-mesh for the density of states, spin-polarised): 6.7 min on 16 vCPUs (AMD EPYC)."]}}